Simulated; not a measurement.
{"formula": "Sr3Au9Ge2", "space_group": "Pnnm", "property": "orbital make-up of the electronic states", "method": {"name": "r²SCAN, with Löwdin's projections of the states", "program": "our DFT code", "known_error": "In our tests on 61 crystals, our DFT code and VASP agreed within 0.05 eV on a centre and 1 point on a share nine times in ten, but another choice of orbitals often changes a share by 10 to 60% of itself, and typically moves a centre by 0.1 eV, or by 0.3 for an early metal's d and 0.7 for a metal's p."}, "notes": ["Our DFT code projects the states on free atoms' orbitals, made orthogonal by Löwdin's method, and our own script averages over energy, so counts and shares are approximate.", "A shell's centre is the mean energy of the middle 80% of its filled states, over all its element's atoms, and its marks are the means around their 10% and 90% points. Its count includes its share of the bonds, so a formally empty shell has one too.", "Energies are from the Fermi level, and states are counted down to −12 eV, or −17 for Ge 4s and Ge 4p. A shell may have gaps between its marks, so its centre is a mean and needn't be a level. Weight in a distant band can pull a mark far out, and the centre too.", "Densities of states are of both spins, and are converged to about 5%, except beside narrow peaks and in dips. Those at the Fermi level are averaged over about 0.1 eV, so beside a steep edge they take in its tail.", "The rest of the states lies in shells that aren't named, such as most elements' outer s, or in no orbital, as between the atoms. Most metals' empty p shells aren't projected on, so their neighbours' counts and shares take in part of that weight.", "The empty d shell of Sr is projected on for the shares, and not for the counts.", "The d shell of Sr is wide enough to take in part of the neighbours' states, so its weight at the Fermi level can be too high.", "These states are calculated without spin–orbit coupling, which would split Au 5d."], "structure": {"cell": {"a": 9.63, "b": 13.807, "c": 4.557}, "sites": [["Sr", "2a", 0, 0, 0], ["Sr", "4g", 0.0056, 0.3159, 0], ["Au", "2d", 0, 0.5, 0.5], ["Au", "4g", 0.2228, 0.5017, 0], ["Au", "4g", 0.2633, 0.1321, 0], ["Au", "4g", 0.2762, 0.8672, 0], ["Au", "4g", 0.3992, 0.3391, 0], ["Ge", "4g", 0.3395, 0.6834, 0]], "relaxed_in": "r²SCAN", "starting_structure": "a guess, made by putting other elements into another crystal's structure, and relaxing or resizing it with learned potentials"}, "values": {"filled_shells": {"Au 5d": {"electrons_per_atom": 9.8, "centre_eV": -4.59, "lower_mark_eV": -6.0, "upper_mark_eV": -3.1}, "Ge 4s": {"electrons_per_atom": 1.7, "centre_eV": -8.86, "lower_mark_eV": -10.3, "upper_mark_eV": -2.3}, "Ge 4p": {"electrons_per_atom": 3.4, "centre_eV": -3.36, "lower_mark_eV": -6.4, "upper_mark_eV": -0.5}}, "states_at_the_fermi_level_per_eV_per_atom": 0.38, "mean_states_per_eV_per_atom_in_ranges_from_the_fermi_level": {"−1.5 to 0 eV": 0.31, "−0.3 to 0 eV": 0.34, "0 to 0.3 eV": 0.34, "0 to 1.5 eV": 0.35}, "shares_at_the_fermi_level_percent": {"Ge 4p": 23, "Sr 4d": 23, "Au 5d": 15, "Ge 4s": 3, "the rest": 36}, "states_at_the_fermi_level_per_eV_per_atom_of_its_element": {"Sr 4d": 0.4, "Au 5d": 0.089, "Ge 4s": 0.072, "Ge 4p": 0.62}}, "ground_state": {"method": "r²SCAN", "program": "our DFT code", "energy_above_hull_meV_per_atom": 5, "magnetic_order": "none"}, "notes_on_the_results": {"notes": ["Within 1.5 eV of the Fermi level the density of states, per eV and atom and averaged over about 0.1 eV, is highest (0.47) at the upper end of that range. Within 1.5 eV of the Fermi level it is lowest (0.28) at −1.25 eV."]}, "run_times": {"this_property": ["Our DFT code, r²SCAN single point with density of states, 2 runs (28 atoms, 96 k-points, 525-point k-mesh for the density of states): 4.8 to 5.0 min each on 16 vCPUs (Intel Xeon).", "Of these, the runs added for the analysis of the shells (methods run: r²SCAN) used 81 vCPU-minutes.", "Of these, the runs added for the analysis of the Fermi level (methods run: r²SCAN) used 77 vCPU-minutes.", "A calculation may also rest on runs that weren't added for it."]}}